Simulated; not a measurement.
{"series": "Mn at the Σ11 (113)[1-10] symmetric tilt boundary of fcc metals", "what_changes": "the host", "about": "These values are gathered from the members' own records, and the series may have further members that aren't given here. A pair of members is compared in the methods that have both. The methods disagree on it if two put it in opposite orders, each by more than any stated margin, and it's otherwise too close to tell if one is within that margin. Signs are counted likewise. A percentage is null where the mean size is within the margin. Agreement between methods doesn't show that they're right.", "quantities": [{"quantity": "segregation energy, in eV: the guest's lowest form at the boundary less its lowest in the bulk, so negative where it's bound", "methods_and_checks": ["r²SCAN relaxations, from a learned potential's search, with the other methods as single points on those structures, scaled to their own lattices. They're at 0 K, with one guest in a small periodic cell. In our tests on 14 cases in metals, twice the area moved the lowest segregation energy by 0.04 eV on average (6% of the mean size, and at most 0.20 eV), and the change in the work of separation by 0.05 eV on average (5% of the mean size, and at most 0.39 eV). Harder searches on other potentials found a form over 0.05 eV lower, in the bulk or at the boundary, in none of 40 random cases, and on the faces in 1 of 40. This sort missed its lab check, of segregation energies in metals. Differences between guests' enthalpies in one metal were off by 0.43 eV, or 139% of their measured size. The median of three of our higher-energy boundaries stood for a polycrystal. Ours is the lowest site's energy at 0 K, while a measurement is made hot, and averages over many sites."], "members": [{"member": "Cu", "r²SCAN": -0.13, "PBEsol": -0.07, "RPBE": -0.07}, {"member": "Rh", "r²SCAN": -0.08, "PBEsol": -0.05, "RPBE": -0.06}, {"member": "Ir", "r²SCAN": -0.11, "PBEsol": -0.05, "RPBE": -0.07}], "agreement": {"margin": 0.05, "PBEsol against r²SCAN": {"on_each_member's_sign": {"agree": 1, "disagree": 0, "too_close_to_tell": 2}, "on_each_pair's_order": {"agree": 0, "disagree": 0, "too_close_to_tell": 3}, "mean_difference": 0.05, "mean_absolute_difference_as_percent_of_the_mean_size": 46.9, "mean_absolute_difference_in_changes_between_members_as_percent_of_their_mean_size": null}, "RPBE against r²SCAN": {"on_each_member's_sign": {"agree": 3, "disagree": 0}, "on_each_pair's_order": {"agree": 0, "disagree": 0, "too_close_to_tell": 3}, "mean_difference": 0.04, "mean_absolute_difference_as_percent_of_the_mean_size": 37.5, "mean_absolute_difference_in_changes_between_members_as_percent_of_their_mean_size": null}}}, {"quantity": "change in the ideal work of separation, in eV for each guest, when the boundary is parted into two free faces, with the guest in its lowest form on or just under either face", "methods_and_checks": ["r²SCAN relaxations, from a learned potential's search, with the other methods as single points on those structures, scaled to their own lattices. They're at 0 K, with one guest in a small periodic cell. In our tests on 14 cases in metals, twice the area moved the lowest segregation energy by 0.04 eV on average (6% of the mean size, and at most 0.20 eV), and the change in the work of separation by 0.05 eV on average (5% of the mean size, and at most 0.39 eV). Harder searches on other potentials found a form over 0.05 eV lower, in the bulk or at the boundary, in none of 40 random cases, and on the faces in 1 of 40. This sort passed its lab check, of the sign of a guest's effect on cohesion in metals. Most of those measurements are loose, and the size of the change is unchecked."], "members": [{"member": "Cu", "r²SCAN": -0.03}, {"member": "Rh", "r²SCAN": -0.28, "PBEsol": -0.04, "RPBE": -0.06}, {"member": "Ir", "r²SCAN": -0.46, "PBEsol": -0.09, "RPBE": -0.19}]}]}